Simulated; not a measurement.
{"reaction": "WOCl4 + HCOOH → W(HCOO)(OH)Cl4", "what": "Addition in the gas: the H–HCOO bond of HCOOH adds across W=O, with HCOO going to W.", "abbreviations": {"HCOO": "formate"}, "about": "One reaction of two uncharged molecules in the gas. The first is a precursor for atomic layer or chemical vapour deposition, a fragment of one or the product of its earlier exchanges, and the other a co-reactant, etchant, by-product or radical that it may meet. Such reactions run where doses overlap, and are only analogues of those on a surface. The reaction was listed by rule, so the same pair may react faster in another way, and its molecules may never have been made. Each is taken as a monomer, though some, such as BH3 and many of Al's, dimerise. Formulas show which atoms are joined, and no multiple bonds.", "method": {"program": "PySCF 2.15.1, in Gaussian basis sets with density fitting. Elements beyond Kr have scalar-relativistic core potentials, and lighter ones no relativity.", "search": "The learned potential OrbMol-v2 searched each molecule's shapes, conformers and spins. It sought the path from random guesses with the bonds half made, and by drawing the free molecules together, and followed each saddle down on both sides. Isomers of one complex are taken to interconvert freely.", "structures": "The lowest few forms of each molecule and the lowest path's saddles were relaxed in ωB97X-D3(BJ), in def2-TZVP with def2-SVP on C and H. So were that path's intermediates, and the reactants' complex and the deepest one where the potential binds them by over 34 kJ/mol, in one whole spin. That functional also gave the harmonic vibrations (by finite differences), the dipoles, the Mayer bond orders and the Hirshfeld charges, whose free atoms are spherical, spin-restricted Hartree–Fock ones.", "energies": "Single points on those structures in def2-TZVPD, with no counterpoise correction. ωB97M-V is the main method, and each molecule has the spin that is lowest in it. Open shells are unrestricted, and so is a singlet saddle, pair's complex or molecule with a partly filled d shell, where ωB97X-D3(BJ) finds that lower. Those states were tested for stability only in that functional, from which the others start. The d⁰ molecules of Cr, Ru and Os were tested too, unless a doubt says otherwise, but are taken as open shells only where all four functionals prefer that by 8 kJ/mol or more, since exact exchange favours it. Other singlet molecules are restricted and untested. r²SCAN has no exact exchange, and usually puts barriers too low. Spin–orbit coupling is left out, but for the levels of free O, OH and halogen atoms, which are from separate first-order PBE0 runs in our DFT code.", "CCSD(T)": "On restricted Hartree–Fock orbitals with a frozen core, in def2-TZVPP, plus MP2's change on going to def2-QZVPP. It isn't extrapolated to a complete basis. Transition metals' outer s and p shells, and the d shells of Ga to Br and In to I, are correlated in these valence bases with no counterpoise correction, which overbinds their saddles and complexes (by up to 26 kJ/mol, or 39%, in a few tests in MP2).", "thermal_terms": "Ideal gases at 1 bar, of rigid rotors with unscaled harmonic vibrations, each in one conformer. The entropy of modes under about 100 cm⁻¹ is damped by Grimme's formula. All the methods share these terms.", "rates": "Transition-state theory from the free reactants over each saddle, with Eckart's tunnelling. That is in series with their meeting, as hard spheres 5 Å across, and with the products' parting, by detailed balance with such a meeting (or for a single product, with its falling apart at kT/h). They're forward rates, in the limit of high pressure, with any complex in a steady state. An error of 10 kJ/mol changes one eightfold at 300 °C. The shared entropies' error can be tenfold too, and isn't in the spread."}, "known_errors": ["Against measurements on small molecules, ωB97M-V missed three of our five marks. Its reaction enthalpies are off by 7 kJ/mol on average (8%) in 27 cases with no transition metal, which passed, and by 20 (24%) in 14 with one, which missed. Its 16 rates of abstraction are off threefold on average, which passed. Its 12 other rates are off twentyfold, and their changes between like cases by 106%, which missed. The worst are its only two of transition metals: Ti(NMe2)4 with NH3 is ten million times too slow, for no known reason, and Fe(CO)4 with H2, which changes spin, 20,000 times too fast. Its 20 activation energies are off by 7 kJ/mol (42%), which missed. In that order CCSD(T), which lacks that Ti case, is off by 6%, 16%, elevenfold, eightfold and 21%. Four more cases have no calculated rate. Nearly all the rates are of silanes and germanes, and none is of Mo, W, Ru, Rh or Ir, nor of an exchange between centres, a silylation, an addition to an oxo or a transfer of O.", "In 47 random cases with a rate, most of them small, a separate search from other random starts gave one over ten times higher in 1 (2%), by 300,000 times, and over ten times lower in 2.", "DFT refines only the potential's lowest saddle for a stage, unless that fails. "], "molecules": {"WOCl4": {"spin": "singlet", "charges_e": ["W +0.69"], "dipole_D": 0.46, "symmetry_number": 4}, "HCOOH": {"spin": "singlet", "reacting_bonds": ["H–O 0.97 Å, order 0.95"], "dipole_D": 1.52, "symmetry_number": 1}, "W(HCOO)(OH)Cl4": {"spin": "singlet", "reacting_bonds": ["W–O 1.86 Å, order 1.14; summed over that group's 2 donor atoms, 1.18", "H–O 0.97 Å, order 0.91"], "charges_e": ["W +0.69"], "dipole_D": 3.33, "symmetry_number": 1}}, "the_parted_bond_in_the_product": "H–O 6.40 Å, order 0.00", "reaction_enthalpy_at_298_K_kJ_mol": {"ωB97M-V": 38.3, "PW6B95-D3(BJ)": 30.0, "PBE0-D3(BJ)": 30.2, "r²SCAN-D4": 17.2, "CCSD(T)": 46.6, "range": "29.4 kJ/mol, 91% of their mean size", "signs": "agree"}, "of_which_zero_point_kJ_mol": -0.7, "reaction_entropy_at_298_K_J_mol_K": -147.8, "ωB97M-V_reaction_free_energy_at_1_bar_kJ_mol": {"100 °C": 94.3, "200 °C": 109.9, "300 °C": 125.3, "400 °C": 140.5}, "paths": [{"whole_spin": "singlet", "tries": 192, "path": "The lowest found. A lower one may exist.", "stages": [{"saddle_between": "the reactants' complex and the product, by descents in DFT", "imaginary_mode_cm-1": "111i", "enthalpy_over_the_free_reactants_at_298_K_kJ_mol": {"ωB97M-V": 51.7, "PW6B95-D3(BJ)": 43.3, "PBE0-D3(BJ)": 44.2, "r²SCAN-D4": 30.1, "CCSD(T)": 61.2, "range": "31.1 kJ/mol, 67% of their mean size", "signs": "agree"}, "of_which_zero_point_kJ_mol": -2.7, "entropy_at_298_K_J_mol_K": -159.1, "parting": ["H–O 3.90 Å, order 0.00"], "forming": ["W–O 1.89 Å, order 0.99; summed over that group's 2 donor atoms, 1.05", "H–O 0.96 Å, order 0.91"], "charge_on_the_first_reactants_atoms_e": -0.09, "structure_Å": "W 0.00 0.00 0.00; Cl 2.08 -0.61 -0.81; Cl -2.01 0.71 0.82; Cl 0.26 1.87 -1.28; Cl -1.12 -1.00 -1.74; O 0.00 -1.62 0.86; O 0.78 0.85 1.50; C 0.69 0.85 2.86; H 1.40 1.58 3.29; O -0.05 0.14 3.47; H 0.27 -2.53 0.65"}], "lowest_complexes_found": [{"what": "the reactants' complex", "enthalpy_over_the_free_reactants_at_298_K_kJ_mol": {"ωB97M-V": -71.2, "PW6B95-D3(BJ)": -64.9, "PBE0-D3(BJ)": -65.1, "r²SCAN-D4": -68.2, "range": "6.3 kJ/mol, 9% of their mean size", "signs": "agree"}, "entropy_at_298_K_J_mol_K": -155.7, "parting": ["H–O 0.99 Å, order 0.89"], "forming": ["W–O 2.36 Å, order 0.26", "H–O 4.54 Å, order 0.00"], "charge_on_the_first_reactants_atoms_e": -0.14}]}], "rates": {"°C": [100, 200, 300, 400], "log10_rate_constant_cm3_per_molecule_and_s": {"ωB97M-V": [-22.0, -20.4, -19.2, -18.4], "PW6B95-D3(BJ)": [-20.9, -19.4, -18.5, -17.7], "PBE0-D3(BJ)": [-21.0, -19.5, -18.5, -17.8], "r²SCAN-D4": [-19.0, -18.0, -17.2, -16.7], "CCSD(T)": [-23.4, -21.4, -20.1, -19.1], "range": [4.4, 3.4, 2.9, 2.4]}, "ωB97M-V_log10_chance_per_collision": [-12.6, -10.9, -9.9, -9.1], "ωB97M-V_limited_at_300_°C_by": "a saddle", "ωB97M-V_tunnelling_factor_at_the_highest_saddle": [1.0, 1.0, 1.0, 1.0]}, "doubts": ["A single product has to lose its energy in collisions, so at a reactor's low pressure the rate can be far lower, or the product may fall apart in another way."], "run_times": ["search over shapes, conformers and spins, with the learned potential OrbMol-v2, 3 runs (5 to 11 atoms): 20 to 51 s each on 4 vCPUs (AMD EPYC).", "ωB97X-D3(BJ) relaxations and vibrations, and single points in four functionals, in PySCF (6 atoms): 356 s on 8 vCPUs (AMD EPYC).", "ωB97X-D3(BJ) relaxations and vibrations, and single points in four functionals, in PySCF (5 atoms): 63 s on 4 vCPUs (AMD EPYC).", "ωB97X-D3(BJ) relaxations and vibrations, and single points in four functionals, in PySCF (11 atoms): 2,413 s on 16 vCPUs (AMD EPYC).", "search for a reaction's path, with the learned potential OrbMol-v2, 2 runs (11 atoms): 200 to 393 s each on 16 vCPUs (AMD EPYC, Intel Xeon).", "ωB97X-D3(BJ) saddle search and vibrations, and single points in four functionals, in PySCF (11 atoms): 6,194 s on 16 vCPUs (AMD EPYC).", "ωB97X-D3(BJ) relaxation of a complex, its vibrations, and single points in four functionals, in PySCF (11 atoms): 1,240 s on 16 vCPUs (AMD EPYC).", "CCSD(T) in a triple-zeta basis, and MP2 in that and a quadruple-zeta one, in PySCF, 2 runs (11 atoms): 2,130 to 3,347 s each on 32 vCPUs (AMD EPYC).", "CCSD(T) in a triple-zeta basis, and MP2 in that and a quadruple-zeta one, in PySCF (6 atoms): 892 s on 8 vCPUs (AMD EPYC).", "CCSD(T) in a triple-zeta basis, and MP2 in that and a quadruple-zeta one, in PySCF (5 atoms): 26 s on 4 vCPUs (AMD EPYC)."]}